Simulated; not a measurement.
{"formula": "CsRbNaP", "space_group": "P-3m1", "property": "band gap", "method": {"name": "HSE06, without phonons or spin–orbit coupling, but for the values that name the coupling", "program": "dft", "known_error": "In our tests on 150 semiconductors to which it gave 1 to 4 eV, HSE06 missed the measured gap by 0.3 eV on average, and was up to about 1 eV too narrow in ionic ones."}, "structure": {"cell": {"a": 5.276, "c": 11.685}, "sites": [["Cs", "2d", "1/3", "2/3", 0.0987], ["Rb", "2d", "1/3", "2/3", 0.4179], ["Na", "2c", 0, 0, 0.268], ["P", "2d", "1/3", "2/3", 0.734]], "relaxed_in": "r²SCAN+rVV10", "starting_structure": "a guess, made by putting other elements into another crystal's structure, and relaxing or resizing it with learned potentials"}, "values": {"band_gap_eV": 1.05, "gap_type": "direct", "valence_top_at": "Γ", "conduction_bottom_at": "Γ", "least_direct_gap_eV": 1.05, "band_gap_with_spin_orbit_eV": 1.04}, "ground_state": {"method": "r²SCAN+rVV10", "program": "dft", "energy_above_hull_meV_per_atom": 1, "band_gap_eV": 0.76, "magnetic_order": "none"}, "notes_on_the_results": {"notes": ["The gap with spin–orbit coupling is HSE06's, less the 0.01 eV that the coupling takes from the gap in r²SCAN on this structure."]}, "run_times": {"this_property": ["HSE06 single point with band energies (8 atoms, 75 k-points, bands at 6 k-points): 29 s on 16 vCPUs (Intel Xeon).", "r²SCAN single point, 2 runs (8 atoms): 7 s (196 k-points) and 10 s (50 k-points) on 4 vCPUs (Intel Xeon).", "r²SCAN single point with band energies, 3 runs (8 atoms, 108 k-points): from 7 s (bands at 21 k-points) to 19 s (bands at 82 k-points) on 4 vCPUs (Intel Xeon), summing to 34 s.", "r²SCAN+SOC single point with band energies (8 atoms, 75 k-points, with a search for the band edges over many further k-points): 8 s on 16 vCPUs (Intel Xeon).", "Together these used 13 vCPU-minutes.", "Of these, the runs added for a study of the band edges with spin–orbit coupling (methods run: r²SCAN, r²SCAN+SOC) used 5.5 vCPU-minutes.", "A calculation may also rest on runs that weren't added for it."]}}